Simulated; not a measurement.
{"series": "Interstitials at the coherent twin boundary on (1 1 1) in fcc Rh", "what_changes": "the guest", "about": "These values are gathered from the members' own records, and the series may have further members that aren't given here. A pair of members is compared in the methods that have both. The methods disagree on it if two put it in opposite orders, each by more than any stated margin, and it's otherwise too close to tell if one is within that margin. Signs are counted likewise. A percentage is null where the mean size is within the margin. Agreement between methods doesn't show that they're right.", "quantities": [{"quantity": "the segregation energy on the lowest site found in the fault's own layers, in eV", "methods_and_checks": ["Each energy is against a site far from the fault, and is negative where the fault binds the guest. r²SCAN relaxed a member in the DFT code, with plane waves and PAW, and any other functional is a single point on that structure, scaled to its own volume but for HSE06 and TASK. These segregation energies haven't been checked against measurements."], "members": [{"member": "interstitial H", "r2SCAN": 0.005, "PBEsol": 0.016, "RPBE": 0.012}, {"member": "interstitial He", "r2SCAN": -0.179, "PBEsol": -0.123, "RPBE": -0.137}, {"member": "interstitial B", "r2SCAN": 0.205, "PBEsol": 0.219, "RPBE": 0.196}, {"member": "interstitial C", "r2SCAN": 0.151, "PBEsol": 0.176, "RPBE": 0.154}, {"member": "interstitial N", "r2SCAN": 0.026, "PBEsol": 0.064, "RPBE": 0.053}, {"member": "interstitial O", "r2SCAN": -0.001, "PBEsol": 0.009, "RPBE": 0.007}, {"member": "interstitial F", "r2SCAN": -0.028, "PBEsol": -0.021, "RPBE": -0.021}], "agreement": {"margin": 0.01, "all methods": {"on_each_member's_sign": {"agree": 5, "disagree": 0, "too_close_to_tell": 2}, "on_each_pair's_order": {"agree": 20, "disagree": 0, "too_close_to_tell": 1}}, "PBEsol against r2SCAN": {"on_each_member's_sign": {"agree": 5, "disagree": 0, "too_close_to_tell": 2}, "on_each_pair's_order": {"agree": 20, "disagree": 0, "too_close_to_tell": 1}, "mean_difference": 0.023, "mean_absolute_difference_as_percent_of_the_mean_size": 27.1, "mean_absolute_difference_in_changes_between_members_as_percent_of_their_mean_size": 14.1}, "RPBE against r2SCAN": {"on_each_member's_sign": {"agree": 5, "disagree": 0, "too_close_to_tell": 2}, "on_each_pair's_order": {"agree": 20, "disagree": 0, "too_close_to_tell": 1}, "mean_difference": 0.0121, "mean_absolute_difference_as_percent_of_the_mean_size": 17.3, "mean_absolute_difference_in_changes_between_members_as_percent_of_their_mean_size": 13.1}}}]}